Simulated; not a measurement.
{"property": "segregation of a dopant, solute or vacancy to a planar fault", "host": "InN", "host_structure": "wurtzite", "fault": "I1 stacking fault on (0 0 0 1)", "guest": "Sn on a site of In, at a charge of +1", "series": ["Guests on sites of In at the I1 stacking fault on (0 0 0 1) in wurtzite InN"], "definition": "A segregation energy is that of the cell with the guest at a site, less that with it at the reference, 12.5 Å from the fault's middle. A negative one means that the fault binds the guest. The cell has a uniform background of opposite charge, and no free carriers. The record is for this charge alone, which needn't be the stable one. The fault is polar: in r²SCAN an electron's potential energy steps by −0.099 eV across it, as the height rises towards the cation face. So a positive guest lies 0.099 eV higher anywhere above the fault, until free carriers screen the step. Its energies are shifted to count from the crystal on the other side, with the repeated cell's own field taken out. Every method takes r²SCAN's step, so they agree more than they otherwise would.", "method": "r²SCAN, with plane waves and PAW, in a fixed periodic cell of 216 sites, in which the faults lie 26 Å apart and the guest 12.3 Å from its images. The learned potential PET-MAD, which knows no charge, relaxed 24 starts, with the guest or its neighbours pushed off each site. r²SCAN relaxed every atom, from each ideal site, shaken and without symmetry. The plane waves faded out smoothly about a cutoff of 510 eV, with Gaussian smearing of 0.01 eV, and energies are taken to zero width. The k-mesh was 2×2×1, shifted off Γ. The DFT code's search for lower electronic states ran on each final structure, and included magnetic ones. HSE06 and PBEsol repeated the main sites as single points on r²SCAN's structures, at 480 and 480 eV. The structures were scaled by 0.998 for PBEsol, which brings the pure host to that functional's own volume. There is no spin–orbit coupling, and no vibration or temperature. Neighbours are listed out to 2.64 Å, or to 1.22 times the nearest one's distance if that is more.", "known_errors": "No segregation energy has been checked against a measurement. Wider or longer cells moved ten guests' energies by 0.003 eV (3%) on average, and at most by 0.019. A search with about three times the starts, and harder shakes, changed one of 32 cases drawn at random by over 0.01 eV: an interstitial H, by 0.08. None of those guests had a lone pair.", "segregation_energy_on_the_site_nearest_the_fault's_middle_eV": {"r2SCAN": 0.022, "HSE06": 0.022, "PBEsol": 0.022}, "agreement": "The methods agree on the sign. They span 0, or 0% of their mean size.", "lowest_site_near_the_fault": {"height_ang": -3.95, "segregation_energy_eV": {"r2SCAN": -0.001, "HSE06": -0.004, "PBEsol": 0.003}}, "sites": [{"height_ang": -1.09, "segregation_energy_eV": {"r2SCAN": 0.022, "HSE06": 0.022, "PBEsol": 0.022}, "r2SCAN": {"without_the_guest": {"stacking": "cubic", "neighbours_ang": "3 N at 2.163, 1 N at 2.176", "bader_charge_e": 1.55}, "neighbours_ang": "3 N at 2.087, 1 N at 2.094", "move_off_the_site_ang": 0.01, "bader_charge_e": 1.99, "gap_on_a_mesh_that_misses_the_band_edges_eV": 1.0}}, {"height_ang": 1.78, "segregation_energy_eV": {"r2SCAN": 0.093, "HSE06": 0.096, "PBEsol": 0.092}, "r2SCAN": {"without_the_guest": {"stacking": "hexagonal", "neighbours_ang": "3 N at 2.164, 1 N at 2.170", "bader_charge_e": 1.54}, "neighbours_ang": "4 N at 2.089", "move_off_the_site_ang": 0.0, "bader_charge_e": 1.98, "gap_on_a_mesh_that_misses_the_band_edges_eV": 0.98}}, {"height_ang": -3.95, "segregation_energy_eV": {"r2SCAN": -0.001, "HSE06": -0.004, "PBEsol": 0.003}, "r2SCAN": {"without_the_guest": {"stacking": "hexagonal", "neighbours_ang": "3 N at 2.162, 1 N at 2.169", "bader_charge_e": 1.55}, "neighbours_ang": "3 N at 2.086, 1 N at 2.091", "move_off_the_site_ang": 0.0, "bader_charge_e": 1.99, "gap_on_a_mesh_that_misses_the_band_edges_eV": 1.03}}, {"height_ang": 4.65, "segregation_energy_eV": {"r2SCAN": 0.101}, "r2SCAN": {"without_the_guest": {"stacking": "hexagonal", "neighbours_ang": "3 N at 2.162, 1 N at 2.170", "bader_charge_e": 1.55}, "neighbours_ang": "4 N at 2.087", "move_off_the_site_ang": 0.01, "bader_charge_e": 1.99, "gap_on_a_mesh_that_misses_the_band_edges_eV": 0.98}}, {"height_ang": 10.37, "segregation_energy_eV": {"r2SCAN": 0.099}, "r2SCAN": {"without_the_guest": {"stacking": "hexagonal", "neighbours_ang": "3 N at 2.162, 1 N at 2.170", "bader_charge_e": 1.55}, "neighbours_ang": "4 N at 2.087", "move_off_the_site_ang": 0.01, "bader_charge_e": 2.0, "gap_on_a_mesh_that_misses_the_band_edges_eV": 1.0}}, {"height_ang": -12.54, "role": "the reference", "stands_at_eV": 0.0, "r2SCAN": {"without_the_guest": {"stacking": "hexagonal", "neighbours_ang": "3 N at 2.162, 1 N at 2.170", "bader_charge_e": 1.55}, "neighbours_ang": "4 N at 2.087", "move_off_the_site_ang": 0.01, "bader_charge_e": 2.0, "gap_on_a_mesh_that_misses_the_band_edges_eV": 1.03}}], "clean_fault_r2SCAN": {"energy_mJ_per_m2": 40.8, "expansion_along_the_normal_ang": 0.02, "volume_for_each_site_ang3": 15.6}, "perfect_crystal_r2SCAN": {"space_group": "P6_3mc (186)", "unstrained_cell_to_which_the_indices_refer": {"a_ang": 3.548, "b_ang": 3.548, "c_ang": 5.722, "alpha": 90.0, "beta": 90.0, "gamma": 120.0}, "bulk_modulus_at_fixed_shape_and_sites_GPa": 140, "unstrained_gap_eV": 0.08}, "structures_r2SCAN": {"about": "The atoms are those nearest the guest, in Å from it, with z along the fault's normal.", "cell_ang": [[10.643, -6.145, 0.0], [0.0, 12.289, 0.0], [-1.774, 1.024, 25.769]], "at_a_height_of_-1.09_ang": ["Sn 0.000 0.000 0.000", "N 1.711 -0.988 -0.672", "N -1.711 -0.988 -0.672", "N 0.000 1.976 -0.672", "N 0.000 0.000 2.094", "In 1.770 -1.022 -2.884", "In -1.771 -1.022 -2.884", "In 0.000 2.045 -2.884", "In 0.000 -2.063 2.878", "In 1.787 1.032 2.878", "In -1.787 1.032 2.878", "N 0.000 0.000 -3.554", "In 1.788 3.074 0.008", "In 3.556 0.011 0.008", "In -1.768 -3.085 0.008", "In 1.768 -3.085 0.008", "In -3.556 0.011 0.008", "In -1.788 3.074 0.008"], "at_the_reference": ["Sn 0.000 0.000 0.000", "N -1.711 -0.988 -0.670", "N 1.711 -0.988 -0.670", "N 0.000 1.976 -0.670", "N 0.000 0.000 2.090", "In -1.787 -1.032 2.866", "In 0.000 2.063 2.866", "In 1.787 -1.032 2.866", "In -1.771 -1.022 -2.883", "In 1.771 -1.022 -2.883", "In 0.000 2.045 -2.883", "N 0.000 0.000 -3.552", "In 1.789 3.073 0.007", "In 3.556 0.013 0.007", "In -1.767 -3.086 0.007", "In 1.767 -3.086 0.007", "In -3.556 0.013 0.007", "In -1.789 3.073 0.007"]}, "run_times": ["r²SCAN relaxation of the perfect crystal, in the DFT code (4 atoms): 14 s on 8 vCPUs (AMD EPYC).", "r²SCAN relaxation of a fault, with single points of it and of the perfect crystal, in the DFT code, 2 runs (18 to 34 atoms): 140 to 239 s each on 16 vCPUs (AMD EPYC, Intel Xeon).", "a search of a guest's sites and forms on the learned potential PET-MAD (216 atoms): 113 s on 16 vCPUs (AMD EPYC).", "r²SCAN runs of the wide cell without a guest, in the DFT code, 2 runs (216 atoms): 22 to 761 s each on 16 vCPUs (AMD EPYC, Intel Xeon).", "r²SCAN relaxation and single point of a guest at one site, in the DFT code, 6 runs (216 atoms): 693 to 2,157 s each on 16 vCPUs (AMD EPYC, Intel Xeon).", "HSE06 single points on r²SCAN's structures, in the DFT code (216 atoms): 116 s on one H100.", "PBEsol search for the perfect crystal's volume, in the DFT code (4 atoms): 5 s on 8 vCPUs (AMD EPYC).", "PBEsol single points on r²SCAN's structures, in the DFT code, 4 runs (216 atoms): 343 to 960 s each on 16 vCPUs (AMD EPYC 9755, Intel Xeon, Intel Xeon 6975P-C)."]}